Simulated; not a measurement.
{"formula": "Re3Te4Cl", "space_group": "P-1", "property": "orbital make-up of the electronic states", "method": {"name": "r²SCAN+rVV10, with Löwdin's projections of the states", "program": "our DFT code", "known_error": "In our tests on 61 crystals, our DFT code and VASP agreed within 0.05 eV on a centre and 1 point on a share nine times in ten, but another choice of orbitals often changes a share by 10 to 60% of itself, and typically moves a centre by 0.1 eV, or by 0.3 for an early metal's d and 0.7 for a metal's p."}, "notes": ["Our DFT code projects the states on free atoms' orbitals, made orthogonal by Löwdin's method, and our own script averages over energy, so counts and shares are approximate.", "A shell's centre is the mean energy of the middle 80% of its filled states, over all its element's atoms, and its marks are the means around their 10% and 90% points. Its count includes its share of the bonds, so a formally empty shell has one too.", "Energies are from the valence-band top, and states are counted down to −12 eV, or −17 for Te 5s, Te 5p and Cl 3p. A shell may have gaps between its marks, so its centre is a mean and needn't be a level. Weight in a distant band can pull a mark far out, and the centre too.", "The shares of the highest filled and the lowest empty state are means over any states that are degenerate with them. Those within 0.3 eV can differ, since a flatter band nearby can outweigh that state.", "The rest of the states lies in shells that aren't named, such as most elements' outer s, or in no orbital, as between the atoms. Most metals' empty p shells aren't projected on, so their neighbours' counts and shares take in part of that weight.", "These states are calculated without spin–orbit coupling, which would split Re 5d and Te 5p.", "The remaining notes are on the crystal's structure and ground state.", "Without spin–orbit coupling, a narrow gap in r²SCAN+rVV10 of a compound of Sb, Te, Hg or Tl can be too wide as well as too narrow.", "With spin–orbit coupling a gap in r²SCAN+rVV10 is usually too narrow, so it needn't be nearer the real one than the gap without."], "structure": {"cell": {"a": 7.019, "b": 7.046, "c": 9.167, "alpha": 75.73, "beta": 67.73, "gamma": 85.73}, "sites": [["Re", "2i", 0.1088, 0.2579, 0.4642], ["Re", "2i", 0.166, 0.6303, 0.2841], ["Re", "2i", 0.2081, 0.5354, 0.5721], ["Te", "2i", 0.073, 0.3436, 0.1716], ["Te", "2i", 0.1583, 0.1625, 0.7517], ["Te", "2i", 0.2887, 0.9072, 0.3917], ["Te", "2i", 0.4954, 0.4144, 0.3038], ["Cl", "2i", 0.3708, 0.7956, 0.0132]], "relaxed_in": "r²SCAN+rVV10", "starting_structure": "a guess, made by putting other elements into another crystal's structure, and relaxing or resizing it with learned potentials"}, "values": {"filled_shells": {"Re 5d": {"electrons_per_atom": 5.9, "centre_eV": -3.39, "lower_mark_eV": -6.2, "upper_mark_eV": -1.1}, "Te 5s": {"electrons_per_atom": 1.8, "centre_eV": -11.46, "lower_mark_eV": -12.6, "upper_mark_eV": -6.2}, "Te 5p": {"electrons_per_atom": 4.1, "centre_eV": -3.23, "lower_mark_eV": -5.9, "upper_mark_eV": -0.9}, "Cl 3p": {"electrons_per_atom": 5.5, "centre_eV": -3.24, "lower_mark_eV": -5.2, "upper_mark_eV": -1.1}}, "shares_within_0.3_eV_of_the_valence_band_top_percent": {"Te 5p": 58, "Re 5d": 31, "Cl 3p": 8, "Te 5s": 1, "the rest": 3}, "shares_within_0.3_eV_of_the_conduction_band_bottom_percent": {"Re 5d": 71, "Te 5p": 19, "Te 5s": 3, "Cl 3p": 2, "the rest": 5}, "shares_of_the_highest_filled_state_percent": {"Te 5p": 70, "Re 5d": 18, "Cl 3p": 10, "the rest": 2}, "shares_of_the_lowest_empty_state_percent": {"Re 5d": 71, "Te 5p": 21, "Te 5s": 2, "Cl 3p": 1, "the rest": 5}}, "ground_state": {"method": "r²SCAN+rVV10", "program": "our DFT code", "energy_above_hull_meV_per_atom": 0, "magnetic_order": "none"}, "run_times": {"this_property": ["Our DFT code, r²SCAN+rVV10 single point with density of states (16 atoms, 100 k-points, 504-point k-mesh for the density of states): 1.7 min on 16 vCPUs (Intel Xeon)."]}}